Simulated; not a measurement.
{"material": "amorphous As₃₃Ge₉Si₉S₃₉.₇Se₉.₃", "family": "chalcogenide glasses", "design": {"Ge": 9, "As": 33, "Sb": 0, "Si": 9, "Ga": 0, "chalcogens": {"S": 81, "Se": 19}}, "nominal_atomic_percent": {"As": 33, "Ge": 9, "Si": 9, "S": 39.69, "Se": 9.31}, "method": "One small cell of this glass, which a learned potential quenched from the melt. r²SCAN-D3 in the DFT code relaxed the atoms without spin, in a cell whose volume the potential had set, and HSE06 was run on the result. A gap lies between a cell's highest filled and lowest empty levels at Γ. The gap without tail states leaves about four orbitals per hundred atoms out of each band. The formation energy is from the elements' crystals, with no correction. The quench is many orders of magnitude faster than any real melt's, and the glass has no hydrogen or pores, so a deposited film may be denser or lighter. This composition may crystallise or unmix when it is really melted. In tests r²SCAN-D3 lowered the potential's resting cells by 20 to 75 meV/atom, so the potential's structures are approximate.", "check_against_measurements": "None of these values has been checked against measurements.", "atoms_in_the_cell": {"As": 26, "Ge": 7, "S": 31, "Se": 7, "Si": 7}, "shows_crystalline_order": false, "formation_energy_ev_per_atom": -0.203, "r2scan_gap_ev": 0.256, "r2scan_gap_without_tail_states_ev": 1.885, "hse06_gap_ev": 0.546, "hse06_gap_without_tail_states_ev": 2.367, "relaxation": {"converged": true, "steps": 13, "energy_change_ev": -1.102, "largest_force_left_ev_per_angstrom": 0.054}, "structure_from_the_learned_potential": {"cubic_cell_side_angstrom": 13.127, "positions_angstrom": {"As": [[11.106, 2.256, 5.31], [4.471, 0.692, 11.83], [3.094, 1.736, 2.355], [12.615, 2.425, 2.162], [0.509, 7.683, 0.715], [5.281, 7.866, 1.116], [8.182, 12.253, 4.298], [1.413, 2.206, 0.589], [1.222, 2.122, 3.979], [11.63, 11.302, 10.478], [4.706, 5.441, 3.63], [6.743, 6.348, 2.427], [11.589, 12.982, 4.696], [0.701, 11.675, 11.521], [11.612, 8.502, 12.62], [6.106, 10.034, 1.973], [3.107, 0.893, 8.826], [4.313, 3.865, 1.753], [3.386, 7.316, 2.657], [2.214, 4.548, 0.627], [9.937, 11.603, 5.985], [10.015, 12.947, 2.762], [6.754, 3.691, 5.954], [3.04, 4.005, 11.456], [8.184, 0.587, 11.135], [6.596, 0.227, 13.038]], "Ge": [[10.664, 5.014, 0.897], [2.245, 7.306, 10.9], [9.097, 1.612, 6.55], [12.022, 10.373, 1.095], [6.597, 10.923, 12.833], [7.135, 9.381, 10.37], [0.091, 12.197, 7.758]], "S": [[1.98, 11.651, 4.732], [7.618, 7.209, 10.125], [2.156, 4.351, 8.079], [0.323, 9.208, 2.381], [9.461, 12.916, 7.743], [10.096, 10.768, 2.161], [7.283, 9.854, 8.198], [2.597, 11.755, 8.261], [1.984, 8.829, 12.509], [12.312, 4.672, 2.367], [7.547, 1.247, 4.964], [2.13, 7.9, 8.732], [13.074, 12.262, 0.45], [11.243, 4.062, 12.081], [12.562, 5.95, 7.271], [8.994, 3.563, 1.359], [6.208, 6.602, 6.919], [8.537, 10.358, 11.79], [12.358, 10.24, 8.672], [4.919, 2.912, 12.025], [9.358, 7.283, 6.894], [8.383, 4.648, 4.739], [5.154, 0.49, 9.674], [3.672, 8.504, 4.556], [0.459, 5.934, 10.729], [4.083, 11.064, 2.059], [8.117, 2.868, 11.098], [10.006, 0.689, 12.54], [12.539, 2.398, 7.089], [7.582, 7.85, 3.93], [5.209, 10.01, 11.292]], "Se": [[3.589, 1.449, 6.525], [8.059, 3.245, 7.878], [1.425, 4.406, 4.63], [5.228, 11.338, 5.646], [12.825, 0.274, 10.07], [10.02, 7.309, 0.867], [4.238, 6.088, 11.215]], "Si": [[1.033, 6.072, 8.671], [3.289, 12.345, 6.281], [7.626, 7.75, 8.062], [7.868, 6.538, 5.566], [9.601, 2.778, 12.592], [0.527, 4.196, 6.715], [3.731, 10.585, 4.105]]}}, "structure_relaxed_by_dft": {"cubic_cell_side_angstrom": 13.127, "positions_angstrom": {"As": [[10.965, 2.349, 5.336], [4.488, 0.865, 11.61], [3.186, 1.866, 2.881], [12.77, 2.455, 2.032], [0.68, 7.566, 0.678], [5.267, 7.879, 1.035], [8.288, 12.123, 4.353], [1.785, 2.074, 0.777], [1.063, 2.36, 4.125], [11.666, 11.08, 10.615], [4.754, 5.546, 3.561], [6.799, 6.397, 2.378], [11.683, 0.035, 4.847], [0.75, 11.562, 11.625], [11.77, 8.401, 12.515], [5.918, 10.041, 1.977], [3.041, 0.956, 8.784], [4.517, 3.743, 1.912], [3.36, 7.328, 2.512], [2.478, 4.418, 0.713], [10.093, 11.642, 6.056], [10.151, 12.84, 2.873], [6.218, 3.774, 5.881], [3.187, 4.008, 11.5], [8.197, 0.252, 11.124], [6.474, 0.259, 12.93]], "Ge": [[10.835, 4.825, 0.55], [2.471, 7.351, 10.956], [8.897, 1.686, 6.559], [12.041, 10.12, 1.184], [6.321, 10.947, 12.864], [7.239, 9.38, 10.473], [12.902, 12.277, 7.911]], "S": [[1.801, 11.639, 4.713], [7.768, 7.272, 10.043], [2.051, 4.353, 8.185], [0.38, 8.937, 2.422], [9.467, 12.952, 7.728], [10.37, 10.593, 2.568], [7.606, 10.123, 8.422], [2.344, 11.916, 8.187], [2.152, 8.873, 12.548], [12.453, 4.688, 2.049], [7.538, 1.045, 4.868], [2.28, 7.962, 8.81], [13.07, 12.043, 0.552], [11.402, 3.662, 11.831], [12.625, 6.218, 7.426], [9.076, 3.525, 1.045], [6.163, 7.14, 6.914], [8.371, 10.203, 12.201], [12.295, 10.166, 8.706], [5.173, 2.991, 11.828], [9.378, 7.589, 6.741], [7.929, 4.839, 4.802], [5.122, 0.481, 9.437], [3.621, 8.437, 4.486], [0.662, 5.997, 10.9], [3.88, 11.068, 2.107], [8.304, 2.497, 10.79], [9.915, 0.398, 12.616], [12.367, 2.609, 7.163], [7.608, 8.011, 3.78], [5.194, 9.989, 11.141]], "Se": [[3.484, 1.483, 6.447], [7.533, 3.187, 7.754], [1.23, 4.658, 4.703], [5.02, 11.243, 5.73], [12.74, 0.212, 10.293], [10.06, 7.078, 0.488], [4.42, 6.049, 11.116]], "Si": [[1.102, 6.174, 8.799], [3.137, 12.374, 6.204], [7.743, 8.016, 8.019], [7.768, 6.816, 5.531], [9.688, 2.516, 12.386], [0.412, 4.362, 6.802], [3.555, 10.512, 4.124]]}}, "run_times": ["a learned potential's quench at 0.5 K/ps in LAMMPS, 4 melts to a run, 4 runs (399 to 401 atoms): 6,368 to 6,732 s each on 4 vCPUs (AMD EPYC).", "a learned potential's quench of 6 small cells in LAMMPS (78 atoms): 198 s on 4 vCPUs (AMD EPYC).", "r²SCAN-D3 relaxation, 6 runs (78 to 80 atoms): 105 to 546 s each on 16 vCPUs (AMD EPYC).", "r²SCAN-D3 single point, 6 runs (78 to 80 atoms): 7 to 18 s each on 16 vCPUs (AMD EPYC, Intel Xeon).", "HSE06 single point, 6 runs (78 to 80 atoms): 19 to 57 s each on 16 vCPUs (AMD EPYC, Intel Xeon)."]}